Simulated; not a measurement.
{"material": "P-42₁c Pd₄S(100) on P4/nmm LaCuOSe(101)", "family": "metals on semiconductors and insulators", "design": {"substrate": "LaCuOSe", "film": "Pd4S", "fit": 1}, "method": "One abrupt interface between two stoichiometric slabs in vacuum, at 0 K, with the film strained to the substrate. Indices are on the axes of each space group's standard setting. Each crystal was relaxed beforehand in r²SCAN+rVV10 in VASP. The learned potential PET-MAD ranked its faces and endings, and with D3 chose the arrangement, and but for magnetic metals and some other magnets set the film's thinning and inner displacements and each slab's far face, which DFT holds as they are. r²SCAN+rVV10 in our DFT code (PAW, 480 eV, dipole correction) relaxed up to 6 Å on each side of the interface, and the same atoms of each slab alone, for up to three pairs of endings. The values are those of the pair with the highest work of separation less the cost of its two cuts, which is the potential's less what the bare slabs gain in DFT. Band edges are those of the unstrained bulk crystals in HSE06, plus any spin–orbit shift from r²SCAN in VASP, lined up by the atoms' potentials in each slab's middle, and followed to the interface along any field there.", "check_against_measurements": {"summary": "The barriers were compared with published measurements on 249 pairs, whatever face was measured and with a pair's two barriers related by its measured gap, and were 0.45 eV off for electrons and 0.53 for holes (root mean square), with the largest misses on wide gaps. Their differences between two substrates under one metal beat predicting none, though for electrons only narrowly without the gaps of over 5 eV, but those between two metals on one substrate didn't: they were 0.44 eV off against 0.38, though 70% of those measured at 0.2 eV or more had the right sign. The works were compared with those of 62 pairs, mostly from liquid drops on ceramics or glass and then raised by 28% (the median by which the solid metals' calculated surface energies exceed their liquids' measured surface tensions), and were 0.76 J/m² too high on average, most of all on nitrides, SiC and diamond, and their differences were worse than predicting none (1.04 against 0.54 J/m²). The dipole is unchecked. Where two metals' barriers were calculated to differ by 0.65 eV or more, the measured difference was typically a third of that, so a ranking of metals is the calculation's, and may not hold in real contacts. The 25 electron barriers that were calculated at 0.6 eV or less, with 1.5 eV or more for holes, were 0.5 eV too low on average. About a fifth of the library was added after this comparison: most of its magnets, ordered alloys and semimetals, every crystal of over 24 atoms, and those with Pr, Nd or a noble gas. Eleven electron barriers with those metals, seven of them Cr's, were then 0.77 eV off, or 0.43 without Cr on BN, which was 2.2 eV too low. Three more were stopped unfinished.", "properties": {"electron barrier": {"bar": "missed, with an error in a change of substrate of 0.63 eV, against a bar of 0.40 and 1.31 for predicting no change", "least_change_taken_as_resolved": "0.65 eV"}, "hole barrier": {"bar": "missed, with an error in a change of substrate of 0.80 eV, against a bar of 0.40 and 1.71 for predicting no change", "least_change_taken_as_resolved": "0.8 eV"}}, "failed": {"a barrier's change between two metals on one substrate": "an error of 0.44 eV, against a bar of 0.40 and 0.38 for predicting no change", "work of separation": "an error in a change of 1.04 J/m², against a bar of 0.45 and 0.54 for predicting no change"}}, "known_limit": "Against measurements of liquid metals on crystals with a gap, this method's works of separation did worse than predicting no change. They are those of ideal, clean faces, and can be many times the measured ones, above all on diamond, SiC and nitrides.", "warnings": ["Nothing tests how far the two crystals would react in time, or whether this interface could be grown. Other faces, endings or oxygen contents can give very different values."], "caution": "Some of these results are doubtful; see the notes after them.", "substrate": {"formula": "LaCuOSe", "space_group": "P4/nmm", "lattice_lengths_A": [4.043, 4.043, 8.748], "face": "(101)", "cells_in_the_ending": 1, "outer_planes_before_relaxing": "Se, CuO at 0.6 Å, La at 1.1 Å, La at 1.9 Å", "on_the_relaxed_bare_face": "each element's outermost atom lies at a depth of 0.0 Å for Se, 0.6 Å for O, 1.0 Å for La and 1.0 Å for Cu", "hse06_gap_eV": 2.62, "r2scan_rvv10_gap_without_spin_orbit_coupling_eV": 1.82, "spin_orbit_coupling_included": true, "bare_ionisation_energy_eV": 5.06, "bare_electron_affinity_eV": 2.43}, "film": {"formula": "Pd4S", "space_group": "P-42_1c", "lattice_lengths_A": [5.136, 5.136, 5.599], "face": "(100)", "cells_in_the_ending": 1, "outer_planes_before_relaxing": "Pd, Pd₂ at 0.5 Å, Pd at 1.1 Å, S at 1.8 Å", "on_the_relaxed_bare_face": "each element's outermost atom lies at a depth of 0.0 Å for Pd and 1.3 Å for S", "note": "The lattice lengths are the unstrained crystal's, and the bare levels the strained film's.", "bare_work_function_eV": 4.91}, "fit": "4 cells of Pd₄S(100) on 3 of LaCuOSe(101), with [010] along [1-1-1], in 116.9 Å² and 220 atoms; the film is strained by +3.4% and −1.7% in the plane and −0.6% along its normal", "values": {"electron_barrier_eV": 1.79, "hole_barrier_eV": 0.83, "work_of_separation_J_per_m2": 1.57, "shortest_distance_across_A": 2.07, "interface_dipole_eV": 0.69}, "standard_errors": {}, "definitions": {"electron_barrier_eV": "The substrate's conduction edge less the Fermi level.", "hole_barrier_eV": "The Fermi level less the substrate's valence edge.", "work_of_separation_J_per_m2": "The energy to part the interface into two relaxed slabs, with the film still strained.", "shortest_distance_across_A": "The shortest distance between an atom of the substrate and one of the film.", "interface_dipole_eV": "How far joining raises the film's levels against the substrate's, from where a common vacuum level puts them."}, "search": ["the learned potential PET-MAD, with D3's dispersion, relaxed 64 placings of 4 pairs of endings, and has a work of separation of 1.58 J/m² for this one", "LaCuOSe ends, before relaxing and in one cell of its face, in Se, CuO at 0.6 Å, La at 1.1 Å, La at 1.9 Å", "Pd₄S ends, before relaxing and in one cell of its face, in Pd, Pd₂ at 0.5 Å, Pd at 1.1 Å, S at 1.8 Å"], "other_endings": ["in the same DFT with LaCuOSe ending in La, CuO at 0.5 Å, Se at 1.1 Å, Se at 1.7 Å, which ranks 0.20 J/m² behind: electron barrier 2.13 eV, hole barrier 0.49 eV, dipole +2.12 eV and work of separation 1.38 J/m², with a bare ionisation energy of 3.29 eV for LaCuOSe and Pd–O nearest across (its joined cell's furthest atom, of Cu, moved 1.59 Å; less sure, for a field in a slab, a rearranged joined cell and a slab that may have changed form)", "in the same DFT with Pd₄S ending in S, Pd at 0.8 Å, Pd₂ at 1.3 Å, Pd at 1.8 Å, which ranks 0.61 J/m² behind: electron barrier 1.95 eV, hole barrier 0.67 eV, dipole +1.00 eV and work of separation 0.91 J/m², with a bare work function of 5.38 eV for Pd₄S and S–Cu nearest across (its joined cell's furthest atom, of Se, moved 2.02 Å; less sure, for a rearranged joined cell, the start of a reaction or of mixing and a slab that may have changed form)"], "bonding": "shortest distance across 2.07 Å (Pd–O, the film's atom first); contacts within 1.17 times their covalent radii and 0.7 Å of both atoms' shortest: Pd–O 1.7 per nm² at 2.07–2.14 Å, Pd–Se 6.8 per nm² at 2.47–2.65 Å, Pd–Cu 8.6 per nm² at 2.52–2.86 Å, Pd–La 4.3 per nm² at 3.04–3.45 Å", "structure": {"cell_A": [[4.043, 9.637, 0.0], [-12.128, 0.0, 0.0], [0.0, 0.0, 44.8]], "symbols": "Se Cu O La La Cu O Se Se Cu O La La Cu O Se Se Cu O La La Cu O Se Se Cu O La La Cu O Se Se Cu O La La Cu O Se Se Cu O La La Cu O Se Se Cu O La La Cu O Se Se Cu O La La Cu O Se Se Cu O La La Cu O Se Se Cu O La La Cu O Se Se Cu O La La Cu O Se Se Cu O La La Cu O Se Se Cu O La La Cu O Se Se Cu O La La Cu O Se Se Cu O La La Cu O Se S Pd Pd Pd Pd S Pd Pd Pd Pd S Pd Pd Pd Pd S Pd Pd Pd Pd S Pd Pd Pd Pd S Pd Pd Pd Pd S Pd Pd Pd Pd S Pd Pd Pd Pd S Pd Pd Pd Pd S Pd Pd Pd Pd S Pd Pd Pd Pd S Pd Pd Pd Pd S Pd Pd Pd Pd S Pd Pd Pd Pd S Pd Pd Pd Pd S Pd Pd Pd Pd S Pd Pd Pd Pd S Pd Pd Pd Pd S Pd Pd Pd Pd S Pd Pd Pd Pd", "substrate_atoms": 120, "positions_from_the_learned_potential_A": [[-8.08, 3.3, 7.09], [-6.06, 2.53, 8.03], [-8.09, 6.85, 7.7], [-6.07, 5.77, 8.13], [-8.09, 8.78, 9.0], [-8.08, 2.94, 9.57], [-6.06, 7.72, 9.47], [-6.06, 1.47, 10.19], [-8.08, 5.09, 10.73], [-6.07, 3.71, 11.32], [-8.09, 8.5, 11.32], [-6.06, 7.4, 11.87], [-8.09, 0.85, 12.65], [-8.09, 4.55, 13.17], [-6.06, 9.37, 13.17], [-6.06, 3.22, 13.79], [-8.09, 6.73, 14.39], [-6.06, 5.4, 15.0], [-8.09, 0.58, 15.0], [-6.06, 9.09, 15.52], [-8.09, 2.55, 16.32], [-8.09, 6.25, 16.84], [-6.06, 1.43, 16.84], [-6.06, 4.91, 17.45], [-8.09, 8.43, 18.06], [-6.06, 7.09, 18.67], [-8.09, 2.27, 18.67], [-6.06, 1.15, 19.19], [-8.1, 4.2, 20.05], [-8.06, 7.92, 20.49], [-6.06, 3.1, 20.52], [-6.06, 6.55, 21.11], [-8.07, 0.55, 21.68], [-6.05, 8.87, 21.98], [-8.12, 3.92, 22.42], [-6.05, 2.76, 22.85], [-8.12, 5.87, 23.79], [-8.33, 0.24, 24.04], [-6.06, 4.83, 23.97], [-6.21, 8.22, 24.33], [-4.04, 3.3, 7.09], [-2.02, 2.53, 8.03], [-4.04, 6.85, 7.7], [-2.03, 5.77, 8.13], [-4.04, 8.78, 9.0], [-4.04, 2.94, 9.57], [-2.02, 7.72, 9.47], [-2.02, 1.47, 10.19], [-4.04, 5.09, 10.73], [-2.02, 3.71, 11.32], [-4.04, 8.5, 11.32], [-2.02, 7.4, 11.87], [-4.04, 0.85, 12.65], [-4.04, 4.55, 13.17], [-2.02, 9.37, 13.17], [-2.02, 3.22, 13.79], [-4.04, 6.73, 14.39], [-2.02, 5.4, 15.0], [-4.04, 0.58, 15.0], [-2.02, 9.09, 15.52], [-4.04, 2.55, 16.32], [-4.04, 6.25, 16.84], [-2.02, 1.43, 16.84], [-2.02, 4.91, 17.45], [-4.04, 8.43, 18.06], [-2.02, 7.09, 18.67], [-4.04, 2.27, 18.67], [-2.02, 1.15, 19.19], [-4.02, 4.2, 20.05], [-4.09, 7.92, 20.48], [-2.02, 3.08, 20.54], [-2.06, 6.56, 21.06], [-4.02, 0.43, 21.87], [-2.05, 8.79, 21.98], [-4.02, 3.85, 22.4], [-1.97, 2.85, 22.99], [-4.01, 5.8, 23.77], [-4.07, 0.38, 24.4], [-1.95, 4.87, 24.02], [-2.13, 8.44, 24.5], [0.0, 3.3, 7.09], [-10.1, 2.53, 8.03], [-0.0, 6.85, 7.7], [2.01, 5.77, 8.13], [-0.0, 8.78, 9.0], [0.01, 2.94, 9.57], [2.02, 7.72, 9.47], [-10.1, 1.47, 10.19], [0.0, 5.09, 10.73], [-10.11, 3.71, 11.32], [-0.0, 8.5, 11.32], [2.02, 7.4, 11.87], [-0.0, 0.85, 12.65], [0.0, 4.55, 13.17], [2.02, 9.37, 13.17], [-10.11, 3.22, 13.79], [-0.0, 6.73, 14.39], [2.02, 5.4, 15.0], [0.0, 0.58, 15.0], [2.02, 9.09, 15.52], [0.0, 2.55, 16.32], [-0.0, 6.25, 16.84], [-10.11, 1.43, 16.84], [2.02, 4.91, 17.45], [0.0, 8.43, 18.06], [2.02, 7.09, 18.67], [-0.0, 2.27, 18.67], [-10.11, 1.15, 19.19], [-0.0, 4.2, 20.0], [0.02, 7.94, 20.48], [-10.11, 3.09, 20.54], [2.04, 6.55, 21.09], [-0.02, 0.52, 21.7], [2.09, 8.75, 22.14], [0.0, 3.97, 22.32], [-10.15, 2.92, 22.98], [-0.1, 6.05, 23.45], [-11.73, 0.55, 24.08], [1.9, 4.97, 24.1], [1.98, 8.38, 24.6], [-7.53, 2.76, 37.71], [-6.35, 0.95, 36.75], [-9.11, 1.53, 36.61], [-8.84, 4.28, 36.43], [-6.1, 3.7, 36.18], [-9.02, 6.35, 35.33], [-7.34, 1.84, 34.46], [-9.86, 3.12, 34.04], [-7.62, 5.04, 33.87], [-5.28, 3.58, 33.46], [-7.79, 3.09, 32.65], [-6.61, 0.96, 31.93], [-9.28, 1.79, 31.5], [-9.21, 4.6, 31.33], [-6.48, 3.81, 30.95], [-9.23, 6.69, 30.21], [-7.44, 1.68, 29.32], [-9.85, 3.17, 28.91], [-7.87, 5.19, 28.93], [-5.56, 3.61, 28.34], [-7.31, 2.45, 27.18], [-6.3, 0.76, 26.0], [-9.04, 1.27, 26.31], [-8.83, 4.1, 26.6], [-6.21, 3.75, 25.71], [-2.48, 0.36, 37.71], [2.74, 8.17, 36.75], [-0.01, 8.76, 36.61], [-3.79, 1.87, 36.43], [-1.05, 1.29, 36.18], [-3.97, 3.94, 35.33], [1.75, 9.07, 34.46], [-4.8, 0.71, 34.04], [-2.57, 2.63, 33.87], [-0.22, 1.17, 33.46], [-2.74, 0.68, 32.65], [2.48, 8.18, 31.93], [-0.19, 9.01, 31.5], [-4.16, 2.19, 31.33], [-1.42, 1.4, 30.92], [-4.23, 4.3, 30.17], [1.74, 8.9, 29.29], [-4.83, 0.78, 28.81], [-2.83, 2.85, 28.86], [-0.45, 1.29, 28.25], [-2.75, 0.87, 27.7], [2.98, 7.17, 26.51], [0.37, 8.68, 26.63], [-3.96, 2.29, 26.25], [-1.56, 0.97, 25.63], [-5.51, 7.58, 37.71], [-4.33, 5.76, 36.75], [-7.09, 6.35, 36.61], [-6.82, 9.1, 36.43], [-4.08, 8.52, 36.18], [-11.04, 1.53, 35.33], [-5.32, 6.66, 34.46], [-7.84, 7.94, 34.04], [-9.65, 0.22, 33.87], [-3.26, 8.4, 33.46], [-5.77, 7.91, 32.65], [-4.59, 5.77, 31.93], [-7.26, 6.6, 31.5], [-7.19, 9.42, 31.33], [-4.45, 8.62, 30.93], [-11.29, 1.88, 30.16], [-5.28, 6.39, 29.32], [-7.81, 8.03, 28.92], [-9.87, 0.41, 28.86], [-3.33, 8.51, 28.36], [-5.7, 8.03, 27.81], [-4.0, 5.16, 26.67], [-6.58, 6.19, 26.76], [-7.22, 9.25, 26.42], [-4.3, 8.08, 25.97], [-0.45, 5.17, 37.71], [0.72, 3.35, 36.75], [-2.03, 3.94, 36.61], [-1.76, 6.69, 36.43], [0.98, 6.11, 36.18], [-1.95, 8.76, 35.33], [-0.27, 4.25, 34.46], [-2.78, 5.53, 34.04], [-0.55, 7.45, 33.87], [1.8, 5.99, 33.46], [-0.72, 5.5, 32.65], [0.46, 3.36, 31.93], [-2.21, 4.2, 31.5], [-2.14, 7.01, 31.33], [0.6, 6.21, 30.98], [-2.16, 9.1, 30.22], [-0.32, 3.97, 29.38], [-2.64, 5.65, 28.96], [-0.69, 7.6, 28.92], [1.61, 5.96, 28.46], [-0.58, 5.47, 27.7], [0.76, 2.45, 26.0], [-1.6, 3.74, 26.53], [-1.74, 6.87, 26.38], [0.92, 5.18, 26.0]], "relaxed_positions_A": [[-8.08, 3.3, 7.09], [-6.06, 2.53, 8.03], [-8.09, 6.85, 7.7], [-6.07, 5.77, 8.13], [-8.09, 8.78, 9.0], [-8.08, 2.94, 9.57], [-6.06, 7.72, 9.47], [-6.06, 1.47, 10.19], [-8.08, 5.09, 10.73], [-6.07, 3.71, 11.32], [-8.09, 8.5, 11.32], [-6.06, 7.4, 11.87], [-8.09, 0.85, 12.65], [-8.09, 4.55, 13.17], [-6.06, 9.37, 13.17], [-6.06, 3.22, 13.79], [-8.09, 6.73, 14.39], [-6.06, 5.4, 15.0], [-8.09, 0.58, 15.0], [-6.06, 9.09, 15.52], [-8.09, 2.55, 16.32], [-8.09, 6.25, 16.84], [-6.06, 1.43, 16.84], [-6.06, 4.91, 17.45], [-8.09, 8.43, 18.06], [-6.06, 7.09, 18.67], [-8.09, 2.27, 18.67], [-6.06, 1.15, 19.19], [-8.11, 4.2, 20.05], [-8.07, 7.9, 20.48], [-6.07, 3.09, 20.54], [-6.07, 6.52, 21.09], [-8.09, 0.52, 21.69], [-6.06, 8.79, 21.98], [-8.13, 3.91, 22.44], [-6.07, 2.78, 22.88], [-8.13, 5.87, 23.8], [-8.25, 0.16, 24.04], [-6.06, 4.84, 24.0], [-6.21, 8.21, 24.36], [-4.04, 3.3, 7.09], [-2.02, 2.53, 8.03], [-4.04, 6.85, 7.7], [-2.03, 5.77, 8.13], [-4.04, 8.78, 9.0], [-4.04, 2.94, 9.57], [-2.02, 7.72, 9.47], [-2.02, 1.47, 10.19], [-4.04, 5.09, 10.73], [-2.02, 3.71, 11.32], [-4.04, 8.5, 11.32], [-2.02, 7.4, 11.87], [-4.04, 0.85, 12.65], [-4.04, 4.55, 13.17], [-2.02, 9.37, 13.17], [-2.02, 3.22, 13.79], [-4.04, 6.73, 14.39], [-2.02, 5.4, 15.0], [-4.04, 0.58, 15.0], [-2.02, 9.09, 15.52], [-4.04, 2.55, 16.32], [-4.04, 6.25, 16.84], [-2.02, 1.43, 16.84], [-2.02, 4.91, 17.45], [-4.04, 8.43, 18.06], [-2.02, 7.09, 18.67], [-4.04, 2.27, 18.67], [-2.02, 1.15, 19.19], [-4.03, 4.2, 20.04], [-4.09, 7.92, 20.47], [-2.02, 3.08, 20.54], [-2.06, 6.54, 21.07], [-4.04, 0.43, 21.86], [-2.07, 8.74, 22.05], [-4.03, 3.86, 22.41], [-1.99, 2.85, 22.99], [-4.02, 5.84, 23.74], [-4.06, 0.37, 24.41], [-1.98, 4.87, 24.08], [-2.08, 8.43, 24.55], [0.0, 3.3, 7.09], [-10.1, 2.53, 8.03], [-0.0, 6.85, 7.7], [2.01, 5.77, 8.13], [-0.0, 8.78, 9.0], [0.01, 2.94, 9.57], [2.02, 7.72, 9.47], [-10.1, 1.47, 10.19], [0.0, 5.09, 10.73], [-10.11, 3.71, 11.32], [-0.0, 8.5, 11.32], [2.02, 7.4, 11.87], [0.0, 0.85, 12.65], [0.0, 4.55, 13.17], [2.02, 9.37, 13.17], [-10.11, 3.22, 13.79], [0.0, 6.73, 14.39], [2.02, 5.4, 15.0], [0.0, 0.58, 15.0], [2.02, 9.09, 15.52], [0.0, 2.55, 16.32], [0.0, 6.25, 16.84], [-10.11, 1.43, 16.84], [2.02, 4.91, 17.45], [0.0, 8.43, 18.06], [2.02, 7.09, 18.67], [0.0, 2.27, 18.67], [-10.11, 1.15, 19.19], [-0.01, 4.21, 20.0], [-0.0, 7.94, 20.49], [-10.12, 3.1, 20.54], [2.02, 6.55, 21.09], [-0.01, 0.5, 21.68], [2.07, 8.73, 22.13], [-0.01, 3.98, 22.34], [-10.16, 2.89, 22.98], [-0.1, 6.03, 23.51], [-11.88, 0.41, 24.07], [1.9, 4.94, 24.13], [1.98, 8.35, 24.63], [-7.5, 2.81, 37.74], [-6.33, 0.99, 36.78], [-9.08, 1.58, 36.64], [-8.81, 4.33, 36.45], [-6.07, 3.75, 36.21], [-8.99, 6.4, 35.36], [-7.32, 1.89, 34.49], [-9.83, 3.17, 34.07], [-7.6, 5.09, 33.9], [-5.25, 3.63, 33.49], [-7.77, 3.14, 32.68], [-6.59, 1.0, 31.96], [-9.26, 1.83, 31.53], [-9.19, 4.65, 31.35], [-6.48, 3.85, 30.95], [-9.22, 6.75, 30.22], [-7.4, 1.69, 29.37], [-9.78, 3.24, 29.05], [-7.85, 5.27, 28.94], [-5.54, 3.64, 28.38], [-7.29, 2.45, 27.23], [-6.27, 0.79, 26.01], [-9.01, 1.29, 26.26], [-8.81, 4.09, 26.68], [-6.21, 3.78, 25.77], [-2.45, 0.4, 37.74], [2.77, 8.22, 36.78], [0.01, 8.81, 36.64], [-3.76, 1.92, 36.45], [-1.02, 1.34, 36.21], [-3.94, 3.99, 35.36], [1.78, 9.12, 34.49], [-4.78, 0.76, 34.07], [-2.54, 2.68, 33.9], [-0.2, 1.22, 33.49], [-2.71, 0.73, 32.68], [2.51, 8.23, 31.96], [-0.16, 9.06, 31.53], [-4.13, 2.24, 31.35], [-1.41, 1.47, 30.93], [-4.23, 4.34, 30.2], [1.73, 8.94, 29.36], [-4.8, 0.83, 28.87], [-2.79, 2.91, 28.84], [-0.43, 1.37, 28.23], [-2.72, 0.9, 27.77], [3.04, 7.18, 26.55], [0.36, 8.76, 26.66], [-3.95, 2.31, 26.28], [-1.61, 0.95, 25.69], [-5.48, 7.63, 37.74], [-4.3, 5.81, 36.78], [-7.06, 6.4, 36.64], [-6.79, 9.14, 36.45], [-4.05, 8.57, 36.21], [-11.01, 1.58, 35.36], [-5.3, 6.71, 34.49], [-7.81, 7.99, 34.07], [-9.62, 0.27, 33.9], [-3.23, 8.45, 33.49], [-5.75, 7.96, 32.68], [-4.57, 5.82, 31.96], [-7.24, 6.65, 31.53], [-7.16, 9.47, 31.35], [-4.43, 8.69, 30.96], [-11.29, 1.9, 30.19], [-5.28, 6.45, 29.37], [-7.8, 8.13, 28.96], [-9.84, 0.48, 28.86], [-3.32, 8.53, 28.38], [-5.67, 8.08, 27.84], [-3.97, 5.16, 26.7], [-6.52, 6.23, 26.79], [-7.19, 9.31, 26.43], [-4.28, 8.1, 25.99], [-0.43, 5.22, 37.74], [0.75, 3.4, 36.78], [-2.01, 3.99, 36.64], [-1.74, 6.73, 36.45], [1.0, 6.16, 36.21], [-1.92, 8.81, 35.36], [-0.24, 4.3, 34.49], [-2.76, 5.58, 34.07], [-0.52, 7.5, 33.9], [1.82, 6.04, 33.49], [-0.69, 5.55, 32.68], [0.49, 3.41, 31.96], [-2.18, 4.24, 31.53], [-2.11, 7.06, 31.35], [0.64, 6.26, 31.0], [-2.14, 9.14, 30.25], [-0.31, 4.03, 29.42], [-2.63, 5.67, 29.0], [-0.67, 7.6, 28.96], [1.63, 5.99, 28.47], [-0.55, 5.48, 27.72], [0.74, 2.39, 25.81], [-1.57, 3.77, 26.45], [-1.76, 6.91, 26.46], [0.96, 5.12, 26.04]], "largest_force_eV_per_A": 0.037}, "notes_on_the_results": {"warnings": ["The joined cell has rearranged, moving an atom of Pd in Pd₄S by 1.5 Å, and another search could end elsewhere."]}, "run_times": ["structure search with the learned potential PET-MAD and D3 (220 atoms): 810 s on 16 vCPUs (AMD EPYC).", "r²SCAN+rVV10 potentials and edges of a bulk crystal in our DFT code (8 atoms): 5 s on 16 vCPUs (AMD EPYC).", "HSE06 band edges of a bulk crystal in our DFT code (8 atoms): 14 s on 16 vCPUs (Intel Xeon).", "r²SCAN+rVV10 relaxation of a slab in our DFT code, 7 runs (100 to 220 atoms): 205 to 2,200 s each on 16 vCPUs (Intel Xeon).", "r²SCAN+rVV10 single point of a slab in our DFT code, 3 runs (220 atoms): 687 to 841 s each on 60 vCPUs (Intel Xeon).", "r²SCAN+rVV10 single point of a slab in our DFT code, 4 runs (100 to 120 atoms): 292 to 503 s each on 16 vCPUs (Intel Xeon)."]}